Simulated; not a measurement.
{"property": "ideal shear strength", "host": "MoP", "host_structure": "WC-type", "load": "shear on (0 0 0 1) along [2 -1 -1 0]", "series": ["Ideal strengths of WC-type MoP", "The ideal strength of WC-type crystals in shear on (0 0 0 1) along [2 -1 -1 0]"], "definition": "The crystal's (0 0 0 1) planes, whose normal is z, are sheared evenly towards [2 -1 -1 0], which is x, with its atoms and the other five stresses relaxed. The ideal strength is the first peak of the true stress against the engineering strain, along a path that keeps the cell's periodicity and the symmetry that the load leaves. It is an upper bound for a crystal with no defects, and real ones usually fail far below it.", "method": "r²SCAN, PBEsol and RPBE each relaxed the crystal and followed its own path, in VASP 6.6.1 (a patched build), in a cell of 2 atoms with 6,859 k-points and Methfessel–Paxton smearing of 0.2 eV. All values are from plane waves to 600 eV and the PAW datasets Mo_sv_GW and P_h. Stresses were corrected for the basis's Pulay stress. An optimiser of ours relaxed whatever the load's symmetry leaves free, until what was left should change the stress by about 1% or 0.02 GPa, though a point, even the peak, can be some 6% high where the crystal is about to give way. The highest point was then nudged, within that symmetry, and relaxed again more tightly. A fall of under 2% or 0.12 GPa isn't counted as a peak. The peak is the highest calculated point, so its strain can be off by half a step, and its stress can be about 2% low. The runs had no spin, and at the highest stress a start from parallel moments found no lower state. r²SCAN's path was tested near its highest stress, and further back if it was unstable there. The test took the phonons by finite displacements (Phonopy), at the 16 wavevectors of a supercell of 32 atoms with 125 k-points, and long waves in every direction from the elastic constants under that stress. It misses instabilities at other wavevectors, and any that has healed by that strain. Wavevectors are in the conventional cell's reciprocal vectors. There is no spin–orbit coupling, zero-point motion or temperature.", "known_errors": "On the cases calculated so far, the main method missed its check against published measurements, most of them taken from abstracts or at second hand: a crystal's lowest limit in shear differed from the stress at an indenter's first pop-in by 38% (1.9 GPa) at the median of 22 crystals, and was the higher in 12, and the order was right in 83% of the pairs whose measurements differ by over 30%. In a sample of cases, a finer k-mesh with less smearing moved most peaks by under 1%, but several metals' by up to 7%. Where a curve pauses, the mesh can also decide whether that pause counts as the first peak, and so change the value severalfold. Single points in a second code, our DFT code, on the same structures gave most peak stresses within 2%, and all over 1 GPa within 6%. A metal's first slope is less certain than its peak. ", "peak_stress_GPa": {"r2SCAN": 27.7, "PBEsol": 29.1, "RPBE": 25.2}, "agreement": "The methods span 3.9 GPa, or 14% of their mean size.", "strain_at_the_peak_percent": {"r2SCAN": 28.0, "PBEsol": 28.0, "RPBE": 28.0}, "how_the_path_ends": {"r2SCAN, PBEsol and RPBE": "The stress passes through a smooth peak."}, "earlier_instability": "In r²SCAN the path becomes unstable at very roughly 21.2% strain and 26.2 GPa, which is 95% of its highest stress, by a long elastic wave that runs along about (0, -1, 0) in x, y and z and moves the atoms along (-0.5, 0, -0.9). The tests place it only between 26.1 and 27.3 GPa. Beyond that the crystal would leave this path. It may fail there, or turn into a less symmetric form that carries more, which wasn't followed.", "peak_stress_over_modulus_under_this_load_r2SCAN": 0.158, "unstrained_crystal": {"space_group": "P-6m2 (187)", "conventional_cell_to_which_the_indices_refer": {"r2SCAN": {"a_ang": 3.235, "c_ang": 3.182, "gamma": 120.0}, "PBEsol": {"a_ang": 3.207, "c_ang": 3.175, "gamma": 120.0}, "RPBE": {"a_ang": 3.256, "c_ang": 3.206, "gamma": 120.0}}, "modulus_under_this_load_from_the_elastic_constants_r2SCAN_GPa": 175, "the_same_from_a_parabola_through_the_path's_first_three_points_r2SCAN_GPa": 176, "structure_r2SCAN": {"cell_ang": [[3.235, 0.0, 0.0], [-1.618, 2.802, 0.0], [0.0, 0.0, 3.182]], "atoms_ang": ["Mo 0.000 0.000 0.000", "P 0.000 1.868 1.591"]}}, "path_r2SCAN": {"columns": ["strain_percent", "stress_GPa", "energy_meV_per_atom", "volume_change_percent", "strain_along_z_percent", "the_Mo–P_bond_that_stretches_most_ang"], "rows": ["0.0 | 0.0 | 0.0 | 0.0 | 0.0 | 2.453", "1.4 | 2.45 | 1.5 | 0.0 | 0.0 | 2.469", "3.5 | 6.07 | 9.6 | 0.1 | 0.1 | 2.493", "7.0 | 11.8 | 37.9 | 0.4 | 0.3 | 2.536", "10.5 | 16.8 | 83.2 | 1.0 | 0.6 | 2.583", "14.0 | 20.9 | 143.0 | 1.7 | 1.1 | 2.635", "17.5 | 23.9 | 214.4 | 2.5 | 1.6 | 2.689", "21.0 | 26.1 | 294.2 | 3.5 | 2.2 | 2.745", "24.5 | 27.3 | 379.6 | 4.6 | 2.7 | 2.804", "28.0 | 27.7 | 467.4 | 5.6 | 3.4 | 2.863", "31.5 | 27.0 | 554.0 | 6.7 | 4.1 | 2.924"]}, "tests_of_stability_r2SCAN": {"columns": ["strain_percent", "lowest_phonon", "stiffness_of_the_softest_long_wave_GPa"], "rows": ["14.0 | 3.70 THz at q = (0, 0.5, 0) | 93.6", "21.0 | 1.93 THz at q = (0, 0, 0.5) | 6.9", "24.5 | 2.11i THz at q = (0, 0.5, 0) | -90.0"]}, "path_PBEsol_strain_percent_and_stress_GPa": "0.0 0.0; 1.4 2.57; 3.5 6.36; 7.0 12.3; 10.5 17.6; 14.0 21.9; 17.5 25.2; 21.0 27.5; 24.5 28.8; 28.0 29.1; 31.5 28.2", "path_RPBE_strain_percent_and_stress_GPa": "0.0 0.0; 1.4 2.25; 3.5 5.56; 7.0 10.8; 10.5 15.4; 14.0 19.1; 17.5 22.0; 21.0 23.9; 24.5 25.0; 28.0 25.2; 31.5 24.5", "at_the_highest_stress_r2SCAN": {"space_group": "C2 (5)", "stresses_xx_yy_zz_yz_xz_xy_GPa_tension_positive": [-0.01, 0.0, -0.01, 0.0, 27.7, 0.0], "bonds_in_the_cell_with_their_lengths_unstrained_and_here_ang": ["2 Mo–P: 2.45 to 2.86", "2 Mo–P: 2.45 to 2.44", "2 Mo–P: 2.45 to 2.30"], "structure": {"cell_ang": [[3.249, 0.0, 0.0], [-1.625, 2.849, 0.0], [0.891, 0.0, 3.289]], "atoms_ang": ["Mo 0.000 0.074 0.000", "P 0.445 1.825 1.645"]}}, "run_times": ["r²SCAN relaxation of the crystal, in VASP (2 atoms): 199 s on 16 vCPUs (Intel Xeon).", "r²SCAN relaxations along the path, in VASP, 2 runs (2 atoms): 1,277 to 1,635 s each on 16 vCPUs (AMD EPYC).", "r²SCAN single point at the peak, and a trial of moments, in VASP (2 atoms): 742 s on 16 vCPUs (AMD EPYC).", "r²SCAN phonons and stiffness of the unstrained crystal, in VASP (32 atoms): 6,111 s on 32 vCPUs (AMD EPYC).", "r²SCAN phonons and stiffness of the strained crystal, in VASP, 3 runs (32 atoms): 12,628 to 19,806 s each on 32 vCPUs (AMD EPYC, Intel Xeon).", "PBEsol relaxation of the crystal, in VASP (2 atoms): 52 s on 16 vCPUs (AMD EPYC).", "PBEsol relaxations along the path, in VASP (2 atoms): 846 s on 16 vCPUs (AMD EPYC).", "RPBE relaxation of the crystal, in VASP (2 atoms): 52 s on 16 vCPUs (AMD EPYC).", "RPBE relaxations along the path, in VASP (2 atoms): 959 s on 16 vCPUs (AMD EPYC)."]}